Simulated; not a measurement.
{"material": "I4/mcm CuAl₂(110) on I4/mmm Ba₂SnO₄(001)", "family": "metals on semiconductors and insulators", "design": {"substrate": "Ba2SnO4", "film": "CuAl2", "fit": 1}, "method": "One abrupt interface between two stoichiometric slabs in vacuum, at 0 K, with the film strained to the substrate. Indices are on the axes of each space group's standard setting. Each crystal was relaxed beforehand in r²SCAN+rVV10 in VASP. The learned potential PET-MAD ranked its faces and endings, and with D3 chose the arrangement, and but for magnetic metals and some other magnets set the film's thinning and inner displacements and each slab's far face, which DFT holds as they are. r²SCAN+rVV10 in our DFT code (PAW, 480 eV, dipole correction) relaxed up to 6 Å on each side of the interface, and the same atoms of each slab alone, for up to three pairs of endings. The values are those of the pair with the highest work of separation less the cost of its two cuts, which is the potential's less what the bare slabs gain in DFT. Band edges are those of the unstrained bulk crystals in HSE06, plus any spin–orbit shift from r²SCAN in VASP, lined up by the atoms' potentials in each slab's middle, and followed to the interface along any field there.", "check_against_measurements": {"summary": "The barriers were compared with published measurements on 249 pairs, whatever face was measured and with a pair's two barriers related by its measured gap, and were 0.45 eV off for electrons and 0.53 for holes (root mean square), with the largest misses on wide gaps. Their differences between two substrates under one metal beat predicting none, though for electrons only narrowly without the gaps of over 5 eV, but those between two metals on one substrate didn't: they were 0.44 eV off against 0.38, though 70% of those measured at 0.2 eV or more had the right sign. The works were compared with those of 62 pairs, mostly from liquid drops on ceramics or glass and then raised by 28% (the median by which the solid metals' calculated surface energies exceed their liquids' measured surface tensions), and were 0.76 J/m² too high on average, most of all on nitrides, SiC and diamond, and their differences were worse than predicting none (1.04 against 0.54 J/m²). The dipole is unchecked. Where two metals' barriers were calculated to differ by 0.65 eV or more, the measured difference was typically a third of that, so a ranking of metals is the calculation's, and may not hold in real contacts. The 25 electron barriers that were calculated at 0.6 eV or less, with 1.5 eV or more for holes, were 0.5 eV too low on average. About a fifth of the library was added after this comparison: most of its magnets, ordered alloys and semimetals, every crystal of over 24 atoms, and those with Pr, Nd or a noble gas. Eleven electron barriers with those metals, seven of them Cr's, were then 0.77 eV off, or 0.43 without Cr on BN, which was 2.2 eV too low. Three more were stopped unfinished.", "properties": {"electron barrier": {"bar": "missed, with an error in a change of substrate of 0.63 eV, against a bar of 0.40 and 1.31 for predicting no change", "least_change_taken_as_resolved": "0.65 eV"}, "hole barrier": {"bar": "missed, with an error in a change of substrate of 0.80 eV, against a bar of 0.40 and 1.71 for predicting no change", "least_change_taken_as_resolved": "0.8 eV"}}, "failed": {"a barrier's change between two metals on one substrate": "an error of 0.44 eV, against a bar of 0.40 and 0.38 for predicting no change", "work of separation": "an error in a change of 1.04 J/m², against a bar of 0.45 and 0.54 for predicting no change"}}, "known_limit": "Against measurements of liquid metals on crystals with a gap, this method's works of separation did worse than predicting no change. They are those of ideal, clean faces, and can be many times the measured ones, above all on diamond, SiC and nitrides. Our DFT code often warns that a k-mesh, which is shifted off Γ, lacks the crystal's symmetry. For 107 bulk crystals with that warning, the HSE06 gaps were within 0.1 eV of VASP's. Its effect on the slabs is untested.", "warnings": ["Nothing tests how far the two crystals would react in time, or whether this interface could be grown. Other faces, endings or oxygen contents can give very different values."], "substrate": {"formula": "Ba2SnO4", "space_group": "I4/mmm", "lattice_lengths_A": [4.144, 4.144, 13.277], "face": "(001)", "cells_in_the_ending": 1, "outer_planes_before_relaxing": "BaO, SnO₂ at 2.1 Å", "on_the_relaxed_bare_face": "each element's outermost atom lies at a depth of 0.0 Å for O, 0.1 Å for Ba and 2.0 Å for Sn", "hse06_gap_eV": 4.42, "r2scan_rvv10_gap_without_spin_orbit_coupling_eV": 3.47, "spin_orbit_coupling_included": true, "bare_ionisation_energy_eV": 4.86, "bare_electron_affinity_eV": 0.43}, "film": {"formula": "CuAl2", "space_group": "I4/mcm", "lattice_lengths_A": [5.99, 5.99, 4.791], "face": "(110)", "cells_in_the_ending": 1, "outer_planes_before_relaxing": "Al, Cu₂ at 0.8 Å, Al at 1.5 Å, Al₂ at 2.9 Å", "on_the_relaxed_bare_face": "each element's outermost atom lies at a depth of 0.0 Å for Al and 0.5 Å for Cu", "note": "The lattice lengths are the unstrained crystal's, and the bare levels the strained film's.", "bare_work_function_eV": 4.45}, "fit": "5 cells of CuAl₂(110) on 6 of Ba₂SnO₄(001), with [1-13] along [010], in 103.0 Å² and 216 atoms; the film is strained by +2.5% and −0.9% in the plane and −0.5% along its normal", "values": {"electron_barrier_eV": 0.66, "hole_barrier_eV": 3.77, "work_of_separation_J_per_m2": 1.24, "shortest_distance_across_A": 1.84, "interface_dipole_eV": 3.36}, "standard_errors": {}, "definitions": {"electron_barrier_eV": "The substrate's conduction edge less the Fermi level.", "hole_barrier_eV": "The Fermi level less the substrate's valence edge.", "work_of_separation_J_per_m2": "The energy to part the interface into two relaxed slabs, with the film still strained.", "shortest_distance_across_A": "The shortest distance between an atom of the substrate and one of the film.", "interface_dipole_eV": "How far joining raises the film's levels against the substrate's, from where a common vacuum level puts them."}, "search": ["the learned potential PET-MAD, with D3's dispersion, relaxed 32 placings of 2 pairs of endings, and has a work of separation of 1.53 J/m² for this one", "Ba₂SnO₄ ends, before relaxing and in one cell of its face, in BaO, SnO₂ at 2.1 Å", "CuAl₂ ends, before relaxing and in one cell of its face, in Al, Cu₂ at 0.8 Å, Al at 1.5 Å, Al₂ at 2.9 Å"], "other_endings": ["in the same DFT with CuAl₂ ending in Al₂, Al at 1.3 Å, Cu₂ at 2.1 Å, Al at 2.9 Å, which ranks 0.41 J/m² behind: electron barrier 0.09 eV, hole barrier 4.33 eV, dipole +4.01 eV and work of separation 0.84 J/m², with a bare work function of 4.54 eV for CuAl₂ and Al–O nearest across (its joined cell's furthest atom, of Cu, moved 1.14 Å; less sure, for a field in a slab)"], "bonding": "shortest distance across 1.84 Å (Al–O, the film's atom first); contacts within 1.17 times their covalent radii and 0.7 Å of both atoms' shortest: Al–O 3.9 per nm² at 1.84–1.85 Å, Cu–Ba 9.7 per nm² at 3.10–3.72 Å, Al–Ba 5.8 per nm² at 3.47–3.88 Å", "structure": {"cell_A": [[-8.288, 0.0, 0.0], [-4.144, -12.431, 0.0], [0.0, 0.0, 44.8]], "symbols": "O Ba Sn O O Ba O O Ba Sn O O Ba O O Ba Sn O O Ba O O Ba Sn O O Ba O O Ba Sn O O Ba O O Ba Sn O O Ba O O Ba Sn O O Ba O O Ba Sn O O Ba O O Ba Sn O O Ba O O Ba Sn O O Ba O O Ba Sn O O Ba O O Ba Sn O O Ba O O Ba Sn O O Ba O O Ba Sn O O Ba O O Ba Sn O O Ba O O Ba Sn O O Ba O O Ba Sn O O Ba O O Ba Sn O O Ba O Al Al Al Cu Cu Al Al Al Al Cu Cu Al Al Al Al Cu Cu Al Al Al Al Cu Cu Al Al Al Al Cu Cu Al Al Al Al Cu Cu Al Al Al Al Cu Cu Al Al Al Al Cu Cu Al Al Al Al Cu Cu Al Al Al Al Cu Cu Al Al Al Al Cu Cu Al Al Al Al Cu Cu Al Al Al Al Cu Cu Al Al Al Al Cu Cu Al Al Al Al Cu Cu Al", "substrate_atoms": 126, "positions_from_the_learned_potential_A": [[-8.29, -8.28, 7.02], [-6.22, -6.22, 7.12], [-8.29, -8.29, 9.06], [-6.22, -8.29, 9.06], [-8.29, -6.21, 9.06], [-6.22, -6.22, 11.01], [-8.29, -8.28, 11.13], [-6.22, -6.22, 13.63], [-8.29, -8.29, 13.75], [-6.22, -6.22, 15.7], [-8.29, -6.22, 15.7], [-6.22, -8.29, 15.7], [-4.14, -4.14, 17.64], [-6.22, -6.22, 17.77], [-8.27, -8.27, 20.3], [-6.22, -6.21, 20.37], [-8.27, -8.3, 22.35], [-6.24, -8.3, 22.39], [-8.26, -6.19, 22.5], [-6.16, -6.33, 24.32], [-4.05, -4.49, 24.59], [-8.29, -4.14, 7.02], [-6.22, -2.07, 7.12], [-8.29, -4.14, 9.06], [-6.22, -4.14, 9.06], [-8.29, -2.07, 9.06], [-6.22, -2.07, 11.01], [-8.29, -4.14, 11.13], [-6.22, -2.07, 13.63], [-8.29, -4.14, 13.75], [-6.22, -2.07, 15.7], [-8.29, -2.07, 15.7], [-6.22, -4.14, 15.7], [-4.14, -0.0, 17.64], [-6.22, -2.07, 17.77], [-8.25, -4.21, 20.33], [-6.21, -2.08, 20.37], [-8.28, -4.12, 22.37], [-6.21, -4.15, 22.55], [-8.27, -2.08, 22.28], [-6.26, -1.95, 24.32], [-4.12, -0.07, 24.56], [-4.15, -8.28, 7.02], [-10.36, -6.22, 7.12], [-4.15, -8.29, 9.06], [-10.36, -8.29, 9.06], [-4.15, -6.21, 9.06], [-2.08, -6.22, 11.01], [-4.14, -8.28, 11.13], [-10.36, -6.22, 13.63], [-4.14, -8.29, 13.75], [-10.36, -6.22, 15.7], [-4.14, -6.22, 15.7], [-10.36, -8.29, 15.7], [-8.29, -4.14, 17.64], [-10.36, -6.22, 17.77], [-4.14, -8.28, 20.27], [-10.35, -6.21, 20.36], [-4.14, -8.3, 22.3], [-10.32, -8.29, 22.34], [-4.15, -6.21, 22.28], [-10.36, -6.31, 24.22], [-8.37, -3.79, 24.59], [-4.15, -4.14, 7.02], [-2.07, -2.07, 7.12], [-4.15, -4.14, 9.06], [-2.07, -4.14, 9.06], [-4.15, -2.07, 9.06], [-2.08, -2.07, 11.01], [-4.14, -4.14, 11.13], [-2.07, -2.07, 13.63], [-4.14, -4.14, 13.75], [-2.07, -2.07, 15.7], [-4.14, -2.07, 15.7], [-2.07, -4.14, 15.7], [-0.0, -0.0, 17.64], [-2.07, -2.07, 17.77], [-4.17, -4.08, 20.33], [-2.08, -2.08, 20.36], [-4.15, -4.17, 22.37], [-2.07, -4.15, 22.42], [-4.17, -2.1, 22.5], [-2.07, -1.98, 24.22], [-4.17, -12.43, 24.32], [-8.29, -12.43, 7.02], [-6.22, -10.36, 7.12], [-8.29, -12.43, 9.06], [-6.22, -12.43, 9.06], [-8.29, -10.36, 9.06], [-6.22, -10.36, 11.01], [-8.29, -12.43, 11.13], [-6.22, -10.36, 13.63], [-8.29, -12.43, 13.75], [-6.22, -10.36, 15.7], [-8.29, -10.36, 15.7], [-6.22, -12.43, 15.7], [-4.14, -8.29, 17.64], [-6.22, -10.36, 17.77], [-4.16, -0.02, 20.3], [-6.21, -10.36, 20.36], [-8.29, -12.42, 22.35], [-2.11, -0.0, 22.34], [-8.28, -10.36, 22.49], [-6.11, -10.38, 24.34], [-4.11, -8.3, 24.32], [-4.15, -12.43, 7.02], [-10.36, -10.36, 7.12], [-4.15, -12.43, 9.06], [-10.36, -12.43, 9.06], [-4.15, -10.36, 9.06], [-10.36, -10.36, 11.01], [-4.14, -12.43, 11.13], [-10.36, -10.36, 13.63], [-12.43, -12.43, 13.75], [-10.36, -10.36, 15.7], [-4.14, -10.36, 15.7], [-10.36, -12.43, 15.7], [-8.29, -8.29, 17.64], [-10.36, -10.36, 17.77], [-8.28, -0.01, 20.27], [-10.36, -10.36, 20.36], [-12.43, -12.42, 22.3], [-10.33, -12.42, 22.39], [-4.14, -10.36, 22.28], [-10.46, -10.33, 24.34], [-8.3, -8.22, 24.56], [-4.79, -4.16, 37.78], [-3.49, -6.59, 37.78], [-2.07, -4.13, 36.51], [-6.21, -4.13, 35.66], [-4.14, -2.89, 35.65], [-4.14, -5.38, 34.97], [-2.69, -2.93, 33.57], [-9.73, -5.33, 33.57], [-4.14, -5.38, 32.25], [-4.15, -2.88, 31.5], [-6.21, -4.13, 31.46], [-2.07, -4.13, 30.72], [-4.76, -4.11, 29.37], [-3.52, -6.56, 29.37], [-2.07, -4.14, 28.02], [-10.39, -6.55, 27.34], [-8.21, -5.61, 27.35], [-4.07, -4.87, 26.35], [-8.93, -6.65, 37.78], [-7.64, -9.08, 37.78], [-6.21, -6.62, 36.51], [-10.36, -6.62, 35.66], [-8.28, -5.37, 35.65], [-8.29, -7.86, 34.97], [-6.84, -5.42, 33.57], [-5.59, -7.81, 33.57], [-8.28, -7.86, 32.25], [-8.27, -5.38, 31.5], [-10.36, -6.6, 31.5], [-6.21, -6.62, 30.65], [-8.97, -6.7, 29.44], [-7.67, -9.08, 29.44], [-6.04, -6.59, 27.88], [-6.22, -9.06, 27.41], [-4.08, -7.86, 27.07], [-8.27, -8.04, 26.35], [-8.93, -11.62, 37.78], [-3.49, -1.62, 37.78], [-6.21, -11.59, 36.51], [-10.36, -11.59, 35.66], [-8.28, -10.35, 35.65], [-4.14, -0.4, 34.97], [-6.84, -10.39, 33.57], [-1.44, -0.36, 33.57], [-4.14, -0.4, 32.25], [-8.28, -10.35, 31.53], [-10.36, -11.58, 31.5], [-6.22, -11.61, 30.71], [-8.9, -11.62, 29.44], [-3.45, -1.57, 29.44], [-6.31, -11.73, 27.97], [-2.03, -1.74, 27.34], [-8.33, -0.41, 27.05], [-4.15, -0.24, 26.35], [-4.79, -9.13, 37.78], [-11.78, -11.56, 37.78], [-10.36, -9.1, 36.51], [-6.21, -9.1, 35.66], [-4.14, -7.86, 35.65], [-4.14, -10.35, 34.97], [-2.69, -7.9, 33.57], [-9.73, -10.3, 33.57], [-4.14, -10.35, 32.25], [-4.14, -7.85, 31.49], [-6.2, -9.11, 31.5], [-10.34, -9.09, 30.71], [-4.78, -9.07, 29.45], [-11.78, -11.62, 29.45], [-10.25, -8.99, 27.98], [-10.34, -11.65, 27.41], [-8.28, -10.36, 27.35], [-4.14, -10.35, 27.25], [-0.64, -1.67, 37.78], [-7.64, -4.1, 37.78], [-6.21, -1.65, 36.51], [-2.07, -1.64, 35.66], [-8.28, -0.4, 35.65], [-8.29, -2.89, 34.97], [-6.84, -0.45, 33.57], [-5.59, -2.84, 33.57], [-8.28, -2.89, 32.25], [-8.28, -0.41, 31.49], [-2.05, -1.66, 31.5], [-6.21, -1.65, 30.65], [-0.61, -1.7, 29.37], [-7.66, -4.15, 29.37], [-6.39, -1.7, 27.88], [-6.21, -4.14, 27.34], [-4.21, -2.67, 27.35], [-8.35, -3.41, 26.35]], "relaxed_positions_A": [[-8.29, -8.28, 7.02], [-6.22, -6.22, 7.12], [-8.29, -8.29, 9.06], [-6.22, -8.29, 9.06], [-8.29, -6.21, 9.06], [-6.22, -6.22, 11.01], [-8.29, -8.28, 11.13], [-6.22, -6.22, 13.63], [-8.29, -8.29, 13.75], [-6.22, -6.22, 15.7], [-8.29, -6.22, 15.7], [-6.22, -8.29, 15.7], [-4.14, -4.14, 17.64], [-6.22, -6.22, 17.77], [-8.27, -8.27, 20.28], [-6.23, -6.2, 20.41], [-8.28, -8.29, 22.35], [-6.25, -8.3, 22.33], [-8.26, -6.19, 22.46], [-6.15, -6.35, 24.35], [-4.05, -4.49, 24.51], [-8.29, -4.14, 7.02], [-6.22, -2.07, 7.12], [-8.29, -4.14, 9.06], [-6.22, -4.14, 9.06], [-8.29, -2.07, 9.06], [-6.22, -2.07, 11.01], [-8.29, -4.14, 11.13], [-6.22, -2.07, 13.63], [-8.29, -4.14, 13.75], [-6.22, -2.07, 15.7], [-8.29, -2.07, 15.7], [-6.22, -4.14, 15.7], [-4.14, 0.0, 17.64], [-6.22, -2.07, 17.77], [-8.25, -4.21, 20.31], [-6.2, -2.09, 20.41], [-8.28, -4.12, 22.38], [-6.21, -4.14, 22.5], [-8.28, -2.08, 22.23], [-6.27, -1.93, 24.35], [-4.12, -0.05, 24.5], [-4.15, -8.28, 7.02], [-10.36, -6.22, 7.12], [-4.15, -8.29, 9.06], [-10.36, -8.29, 9.06], [-4.15, -6.21, 9.06], [-2.08, -6.22, 11.01], [-4.14, -8.28, 11.13], [-10.36, -6.22, 13.63], [-4.14, -8.29, 13.75], [-10.36, -6.22, 15.7], [-4.14, -6.22, 15.7], [-10.36, -8.29, 15.7], [-8.29, -4.14, 17.64], [-10.36, -6.22, 17.77], [-4.15, -8.26, 20.22], [-10.34, -6.2, 20.4], [-4.14, -8.3, 22.26], [-10.31, -8.29, 22.28], [-4.15, -6.21, 22.23], [-10.37, -6.33, 24.24], [-8.38, -3.8, 24.51], [-4.15, -4.14, 7.02], [-2.07, -2.07, 7.12], [-4.15, -4.14, 9.06], [-2.07, -4.14, 9.06], [-4.15, -2.07, 9.06], [-2.08, -2.07, 11.01], [-4.14, -4.14, 11.13], [-2.07, -2.07, 13.63], [-4.14, -4.14, 13.75], [-2.07, -2.07, 15.7], [-4.14, -2.07, 15.7], [-2.07, -4.14, 15.7], [0.0, 0.0, 17.64], [-2.07, -2.07, 17.77], [-4.17, -4.08, 20.31], [-2.09, -2.09, 20.4], [-4.15, -4.17, 22.38], [-2.07, -4.14, 22.37], [-4.16, -2.1, 22.46], [-2.06, -1.96, 24.24], [-4.16, -12.41, 24.24], [-8.29, -12.43, 7.02], [-6.22, -10.36, 7.12], [-8.29, -12.43, 9.06], [-6.22, -12.43, 9.06], [-8.29, -10.36, 9.06], [-6.22, -10.36, 11.01], [-8.29, -12.43, 11.13], [-6.22, -10.36, 13.63], [-8.29, -12.43, 13.75], [-6.22, -10.36, 15.7], [-8.29, -10.36, 15.7], [-6.22, -12.43, 15.7], [-4.14, -8.29, 17.64], [-6.22, -10.36, 17.77], [-4.16, -0.02, 20.28], [-6.24, -10.36, 20.39], [-8.29, -12.42, 22.35], [-2.11, 0.0, 22.28], [-8.28, -10.36, 22.44], [-6.1, -10.38, 24.37], [-4.12, -8.31, 24.24], [-4.15, -12.43, 7.02], [-10.36, -10.36, 7.12], [-4.15, -12.43, 9.06], [-10.36, -12.43, 9.06], [-4.15, -10.36, 9.06], [-10.36, -10.36, 11.01], [-4.14, -12.43, 11.13], [-10.36, -10.36, 13.63], [-12.43, -12.43, 13.75], [-10.36, -10.36, 15.7], [-4.14, -10.36, 15.7], [-10.36, -12.43, 15.7], [-8.29, -8.29, 17.64], [-10.36, -10.36, 17.77], [-8.28, -0.02, 20.22], [-10.33, -10.36, 20.39], [-12.43, -12.42, 22.26], [-10.32, -12.42, 22.33], [-4.14, -10.36, 22.18], [-10.46, -10.33, 24.37], [-8.3, -8.23, 24.5], [-4.79, -4.17, 37.86], [-3.49, -6.6, 37.86], [-2.07, -4.14, 36.59], [-6.21, -4.14, 35.75], [-4.14, -2.89, 35.73], [-4.14, -5.38, 35.05], [-2.7, -2.94, 33.66], [-9.73, -5.33, 33.66], [-4.14, -5.38, 32.33], [-4.15, -2.9, 31.56], [-6.21, -4.14, 31.52], [-2.07, -4.14, 30.76], [-4.77, -4.11, 29.39], [-3.5, -6.55, 29.42], [-2.07, -4.14, 28.01], [-10.39, -6.56, 27.33], [-8.22, -5.62, 27.36], [-4.09, -4.83, 26.32], [-8.93, -6.65, 37.86], [-7.64, -9.08, 37.86], [-6.21, -6.62, 36.59], [-10.36, -6.62, 35.75], [-8.28, -5.38, 35.73], [-8.29, -7.87, 35.05], [-6.84, -5.42, 33.66], [-5.59, -7.82, 33.66], [-8.28, -7.87, 32.33], [-8.27, -5.38, 31.56], [-10.36, -6.6, 31.56], [-6.21, -6.63, 30.76], [-8.96, -6.69, 29.47], [-7.67, -9.09, 29.48], [-6.07, -6.58, 27.94], [-6.24, -9.07, 27.42], [-4.11, -7.85, 27.21], [-8.28, -8.05, 26.35], [-8.93, -11.62, 37.86], [-3.49, -1.62, 37.86], [-6.21, -11.6, 36.59], [-10.36, -11.6, 35.75], [-8.28, -10.35, 35.73], [-4.14, -0.41, 35.05], [-6.84, -10.4, 33.66], [-1.44, -0.36, 33.66], [-4.14, -0.41, 32.33], [-8.28, -10.35, 31.6], [-10.36, -11.58, 31.55], [-6.23, -11.63, 30.79], [-8.9, -11.62, 29.48], [-3.46, -1.59, 29.47], [-6.31, -11.71, 28.01], [-2.03, -1.72, 27.33], [-8.32, -0.43, 27.21], [-4.14, -0.23, 26.35], [-4.79, -9.14, 37.86], [-11.78, -11.57, 37.86], [-10.36, -9.11, 36.59], [-6.21, -9.11, 35.75], [-4.14, -7.87, 35.73], [-4.14, -10.35, 35.05], [-2.7, -7.91, 33.66], [-9.73, -10.31, 33.66], [-4.14, -10.36, 32.33], [-4.14, -7.85, 31.57], [-6.2, -9.13, 31.55], [-10.34, -9.08, 30.79], [-4.77, -9.06, 29.48], [-11.79, -11.65, 29.48], [-10.26, -9.0, 28.01], [-10.33, -11.64, 27.42], [-8.28, -10.36, 27.37], [-4.14, -10.35, 27.24], [-0.64, -1.68, 37.86], [-7.64, -4.11, 37.86], [-6.21, -1.65, 36.59], [-2.07, -1.65, 35.75], [-8.28, -0.41, 35.73], [-8.29, -2.9, 35.05], [-6.84, -0.45, 33.66], [-5.59, -2.85, 33.66], [-8.28, -2.9, 32.33], [-8.29, -0.43, 31.57], [-2.06, -1.68, 31.56], [-6.21, -1.64, 30.76], [-0.64, -1.73, 29.42], [-7.66, -4.17, 29.39], [-6.36, -1.7, 27.94], [-6.21, -4.14, 27.33], [-4.21, -2.66, 27.36], [-8.34, -3.46, 26.32]], "largest_force_eV_per_A": 0.06}, "run_times": ["structure search with the learned potential PET-MAD and D3 (216 atoms): 369 s on 16 vCPUs (Intel Xeon).", "r²SCAN+rVV10 potentials and edges of a bulk crystal in our DFT code (7 atoms): 5 s on 16 vCPUs (AMD EPYC).", "HSE06 band edges of a bulk crystal in our DFT code (7 atoms): 8 s on 16 vCPUs (Intel Xeon).", "r²SCAN+rVV10 relaxation of a slab in our DFT code (216 atoms): 2,234 s on 16 vCPUs (Intel Xeon).", "r²SCAN+rVV10 single point of a slab in our DFT code (216 atoms): 349 s on 60 vCPUs (Intel Xeon).", "r²SCAN+rVV10 relaxation of a slab in our DFT code, 3 runs (90 to 126 atoms): 45 to 283 s each on 16 vCPUs (AMD EPYC, Intel Xeon).", "r²SCAN+rVV10 single point of a slab in our DFT code, 3 runs (90 to 126 atoms): 102 to 165 s each on 16 vCPUs (Intel Xeon).", "r²SCAN+rVV10 relaxation of a slab in our DFT code, 2 runs (216 atoms): 5,557 to 7,940 s each on 16 vCPUs (Intel Xeon).", "r²SCAN+rVV10 single point of a slab in our DFT code (216 atoms): 2,094 s on 60 vCPUs (Intel Xeon)."]}